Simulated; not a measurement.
{"series": "The size of Al on a site of C in crystals with a gap, at the charge +1", "what_changes": "the host", "about": "These values are gathered from the members' own records, and the series may have further members that aren't given here. A pair of members is compared in the methods that have both. The methods disagree on it if two put it in opposite orders, each by more than any stated margin, and it's otherwise too close to tell if one is within that margin. Signs are counted likewise. A percentage is null where the mean size is within the margin. Agreement between methods doesn't show that they're right.", "quantities": [{"quantity": "the relaxation volume with the Fermi level tied to the conduction band's edge, in Å³", "methods_and_checks": ["Plane-wave PAW DFT, from supercells' stresses, with each method on its own lattice. Against measurements, and as a share of their mean size, HSE06 missed the volumes of 12 dopants in Si, Ge, GaAs and diamond by 20% on average, the pressure shifts of 16 levels in Si, Ge, GaAs and InP by 19%, and the traceless dipoles of 6 defects in Si and diamond by 26%, with every clear sign right. Most of those levels' shifts are largely the band's own. No other host was checked, and so no oxide or nitride."], "members": [{"member": "4H-SiC", "note": "The search met a lower arrangement of the same atoms, as another defect or with the host rebuilt, so this one is only metastable.", "HSE06": 17.1, "DD-r²SCAN": 17.5, "r²SCAN": 17.7}, {"member": "diamond", "HSE06": 10.9, "DD-r²SCAN": 11.0, "r²SCAN": 11.1}], "agreement": {"margin": 0.7, "all methods": {"on_each_member's_sign": {"agree": 2, "disagree": 0}, "on_each_pair's_order": {"agree": 1, "disagree": 0}}, "DD-r²SCAN against HSE06": {"on_each_member's_sign": {"agree": 2, "disagree": 0}, "on_each_pair's_order": {"agree": 1, "disagree": 0}, "mean_difference": 0.25, "mean_absolute_difference_as_percent_of_the_mean_size": 1.8, "mean_absolute_difference_in_changes_between_members_as_percent_of_their_mean_size": 4.8}, "r²SCAN against HSE06": {"on_each_member's_sign": {"agree": 2, "disagree": 0}, "on_each_pair's_order": {"agree": 1, "disagree": 0}, "mean_difference": 0.4, "mean_absolute_difference_as_percent_of_the_mean_size": 2.9, "mean_absolute_difference_in_changes_between_members_as_percent_of_their_mean_size": 6.5}}}]}